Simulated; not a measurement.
{"series": "Thermal ALD from RuF5 and AlH3(N(CH3)3)", "what_changes": "the film or its face", "about": "These values are gathered from the members' own records, and the series may have further members that aren't given here. A pair of members is compared in the methods that have both. The methods disagree on it if two put it in opposite orders, each by more than any stated margin, and it's otherwise too close to tell if one is within that margin. Signs are counted likewise. A percentage is null where the mean size is within the margin. Agreement between methods doesn't show that they're right.", "quantities": [{"quantity": "the width of the film's window of self-limited growth up to 400 °C, in K (25 for each temperature in it)", "methods_and_checks": ["Our own mean-field simulations of thermal ALD on one face of the film, every 25 °C from 50 to 650 °C, with rate constants from plane-wave DFT: rev-vdW-DF2's structures and vibrations, and each functional's single points. Doses are 10 Pa of the precursor for 2 s and 100 Pa of each co-reactant for 10 s. optB88-vdW is close kin to rev-vdW-DF2, and RPBE has no dispersion, which can give a molecule a false barrier to landing. The model has only the film's own surface and buries free carbon only where a quantity says so, so it can miss the decomposition that ends a real window. It assumes that by-products never return, so that an uphill cycle can run, that a dose of Si or B limits itself, and that just one layer of a compound film can react in a cycle, and mixes freely. It also assumes that H and a co-reactant's own species don't crowd the precursor's, though in DFT's layers they do. Many windows rest on that, so a note gives rev-vdW-DF2's value with shared crowding where it differs. Each cycle has its own list of steps, whose choice can change a carbon-bearing precursor's growth hundreds of times, and decide whether there is any. A full layer can jam, since a step's products need their whole size in it, which can give a false lack of growth. Growth can be very sensitive to those sizes: making one residue 7% smaller cut one cycle's a hundredfold, and giving fragments that differ only in H their own sizes, in place of one, moved some onsets by over 200 K, in several functionals alike. Growth counts as the film's where it's near its composition, the precursor doesn't go on depositing with its residues, and no one foreign solid stays favoured, with over one atom a nm² of its foreign elements on the face, through all the doses (in unlimited growth, the precursor's) of the last cycle, or of most of the last ones where they swing. One usually is after some dose, so a real film may be impure. Growth doesn't count as self-limited where a longer dose of the precursor, or of a co-reactant with Al or Zn, was found to raise the deposit steeply, to several layers. All four functionals put every checked deposition from a halide, a carbonyl or RuO4 too far uphill, by about half of its enthalpy's mean size, so a lack of growth, or etching, may be false even where they agree. This model missed our pass mark against published processes (70% of each outcome right, and temperatures within 50 K, better than guessing their median and 75% in order). So did an earlier version, whose cases guided its changes. It ran at its own doses, on flat faces, and is fitted to no case, but wasn't built blind to any. Growth counted, self-limited or not, at any temperature that the paper tried, unless one foreign solid stayed favoured. The figures are rev-vdW-DF2's. Its new cases are too few for a pass. Of 6 processes that grew the metal, it grew it in 3, but all of those are just old cases with one more dose. In 6 that grew an oxide or a nitride, it grew no metal, but nothing else either. For 7 precursors, its temperatures of decomposition were a mean 219 K from the published ones (42% of the absolute temperature; +162 K with its sign), or 120 K (23%; +40 K) if their carbon can become graphite, against 85 K for guessing their median. Many of the published ones are only upper bounds, and one is disputed. On the old cases, which are no test of the changes, it grew the metal in 19 of the 24 that did (RPBE in 4, and rev-vdW-DF2 in 2 if every adsorbate crowds every other), and wrongly in 3 of the 11 that didn't. It was off by 78 K (16%; +58 K) in 18 lowest reported temperatures of growth, against 47 K for guessing, and by 267 K (50%; +255 K) in 8 of decomposition, or 126 K (24%; +37 K) with graphite, against 86 K. Temperatures outside 50 to 650 °C count as those ends, and without graphite 9 of the 15 precursors didn't decompose below 650 °C. Most of the processes that grew the metal burn the ligands of Ru, Rh or Ir, and none confirms the model's growth from a chloride, or of a silicide or an aluminide. The model also missed our pass mark on published processes for Co, Cu, Ni, Pt, W and four nitrides, with no silicide or aluminide among them. They were listed beforehand, but the model was then changed after runs on closely related cycles, and a few weren't calculated. In rev-vdW-DF2 it grew the metal in 13 of 15 that did (7 if every adsorbate crowds every other, and 4 in RPBE), though two of those were only a Cu precursor's own decomposition. The count stayed at 13 until more of nitrogen's steps were added, which made it 14, but that came after these results had been seen, so the gain is no test. It grew the metal in just 2 of 12 more that had been set aside as poorer tests. It grew a conducting nitride in 2 of 10 that did, and only from 450 °C. Of 28 that gave an oxide, another nitride or nothing, it wrongly grew the conductor in 11 (4 with that crowding), and nothing in 14. With O₂ or O₃ as the only co-reactant, all 12 processes of Co, Cu, Ni and W really gave oxides, but it gave the metal in 7. It was off by a mean 122 K (23% of the absolute temperature; +89 K with its sign) in 11 lowest reported temperatures of growth, most of all on the nitrides, against 79 K for guessing their median. In 11 temperatures of decomposition, many only bounds and none on Cu or Ni, it was off by 264 K (51%; +264 K), or 135 K (26%; +84 K) with graphite, against 66 K. Those figures count as 650 °C the 2 that didn't grow below that, and the 7 that didn't decompose (1 with graphite)."], "members": [{"member": "Ru(0001)", "note": "No calculated solid limits how fast AlHF2 can leave, so that volatility is assumed. AlF or AlF3 or RuF4 (which is assumed to be as volatile as RhF4) leaves as fast as its vapour pressure in the model allows at 100, 275 and 325 to 500 °C in rev-vdW-DF2; 175, 425 and 500 to 650 °C in r²SCAN+rVV10; 150, 250, 325 to 350 and 400 to 550 °C in optB88-vdW; 175 to 250 °C in RPBE. That rate is an upper bound, and the pressure can be several powers of ten off, so any etching, onset or end of growth there is unsure. At 225 °C in RPBE the cycles don't settle, but swing, and their mean is given. Such swings need the model's uniform layer, and may not be real.", "rev-vdW-DF2": 0.0, "r²SCAN+rVV10": 0.0, "optB88-vdW": 0.0, "RPBE": 0.0}, {"member": "RuAl(100)", "note": "No calculated solid limits how fast AlH3, AlHF2 and AlH2F can leave, so that volatility is assumed. AlF or AlF3 or RuF4 (which is assumed to be as volatile as RhF4) leaves as fast as its vapour pressure in the model allows at 375 to 475 °C in rev-vdW-DF2; 150 to 200 and 425 to 650 °C in r²SCAN+rVV10; 150 to 175 and 400 to 550 °C in optB88-vdW; 150 to 175 °C in RPBE. That rate is an upper bound, and the pressure can be several powers of ten off, so any etching, onset or end of growth there is unsure. At 350 °C in optB88-vdW, where no growth is given, Ru starts to deposit within 200 more cycles, though perhaps not as the pure film. A functional was run so long at one temperature at most, so growth may start late at others too. At 350 to 375 °C in rev-vdW-DF2; 375 to 400 °C in optB88-vdW the cycles don't settle, but swing, and their mean is given. Such swings need the model's uniform layer, and may not be real. In rev-vdW-DF2 at 350 to 400 °C a dose converts or removes nearly all of the main solid in the one layer within reach, so with a deeper reach it might go on. Near or below the simulated amounts of F*, DFT's layers rebuild the face or react, so their saturation is unsure, and a real face may go on reacting.", "rev-vdW-DF2": 0.0, "r²SCAN+rVV10": 0.0, "optB88-vdW": 0.0, "RPBE": 0.0}, {"member": "RuAl(110)", "note": "No calculated solid limits how fast AlHF2 can leave, so that volatility is assumed. AlF or AlF3 leaves as fast as its vapour pressure in the model allows at 300 to 500 °C in rev-vdW-DF2; 425 to 650 °C in r²SCAN+rVV10; 250, 300 to 325 and 400 to 550 °C in optB88-vdW; 150 to 225 °C in RPBE. That rate is an upper bound, and the pressure can be several powers of ten off, so any etching, onset or end of growth there is unsure. At 300 to 325 °C in rev-vdW-DF2; 300 and 400 °C in optB88-vdW; 175 to 200 °C in RPBE the cycles don't settle, but swing, and their mean is given. Such swings need the model's uniform layer, and may not be real. In rev-vdW-DF2 at 300 to 400 °C a dose converts or removes nearly all of the main solid in the one layer within reach, so with a deeper reach it might go on.", "rev-vdW-DF2": 0.0, "r²SCAN+rVV10": 0.0, "optB88-vdW": 0.0, "RPBE": 0.0}], "agreement": {"margin": 25.0, "all methods but RPBE": {"on_each_member's_sign": {"agree": 0, "disagree": 0, "too_close_to_tell": 3}, "on_each_pair's_order": {"agree": 0, "disagree": 0, "too_close_to_tell": 3}}, "all methods": {"on_each_member's_sign": {"agree": 0, "disagree": 0, "too_close_to_tell": 3}, "on_each_pair's_order": {"agree": 0, "disagree": 0, "too_close_to_tell": 3}}, "r²SCAN+rVV10 against rev-vdW-DF2": {"on_each_member's_sign": {"agree": 0, "disagree": 0, "too_close_to_tell": 3}, "on_each_pair's_order": {"agree": 0, "disagree": 0, "too_close_to_tell": 3}, "mean_difference": 0.0, "mean_absolute_difference_as_percent_of_the_mean_size": null, "mean_absolute_difference_in_changes_between_members_as_percent_of_their_mean_size": null}, "optB88-vdW against rev-vdW-DF2": {"on_each_member's_sign": {"agree": 0, "disagree": 0, "too_close_to_tell": 3}, "on_each_pair's_order": {"agree": 0, "disagree": 0, "too_close_to_tell": 3}, "mean_difference": 0.0, "mean_absolute_difference_as_percent_of_the_mean_size": null, "mean_absolute_difference_in_changes_between_members_as_percent_of_their_mean_size": null}, "RPBE against rev-vdW-DF2": {"on_each_member's_sign": {"agree": 0, "disagree": 0, "too_close_to_tell": 3}, "on_each_pair's_order": {"agree": 0, "disagree": 0, "too_close_to_tell": 3}, "mean_difference": 0.0, "mean_absolute_difference_as_percent_of_the_mean_size": null, "mean_absolute_difference_in_changes_between_members_as_percent_of_their_mean_size": null}}}]}